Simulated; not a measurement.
{"material": "F-43m AlAs(111)A on Pnma PbBr₂(001)", "family": "junctions of semiconductors and insulators", "design": {"substrate": "PbBr2", "film": "AlAs", "fit": 1}, "method": "One abrupt interface between two stoichiometric slabs in vacuum, at 0 K, with the film strained to the substrate. Indices are on the axes of each space group's standard setting. Each crystal was relaxed beforehand in r²SCAN+rVV10 in VASP. The learned potential PET-MAD ranked its faces and endings, and with D3 chose the arrangement, and but for magnetic metals and some other magnets set the film's thinning and inner displacements and each slab's far face, which DFT holds as they are. r²SCAN+rVV10 in our DFT code (PAW, 480 eV, dipole correction) relaxed up to 6 Å on each side of the interface, and the same atoms of each slab alone, for up to three pairs of endings. The values are those of the pair whose joined cell has the lowest energy in that DFT, once their unlike far faces are allowed for. The joined cells have the same atoms, and what one far face costs more than another is taken from single points of the same method, on slabs as wide as one repeat of the ending, which have those far faces, as the potential relaxed them, under the same top. Band edges are those of the unstrained bulk crystals in HSE06, plus any spin–orbit shift, lined up by the atoms' potentials in each slab's middle, and followed to the interface along any field there. The spin–orbit shifts of PbBr₂ are HSE06's own, on that build. They're how far the whole zone's edges move, against the mean potential, when the coupling is turned on. The spin–orbit shifts of AlAs are from r²SCAN in VASP.", "check_against_measurements": {"summary": "The valence offsets were compared with published measurements on 103 pairs, whatever face was measured, and the conduction offsets on 40, many of them derived from measured gaps. They were 0.91 and 0.93 eV off (root mean square). Half of the valence offsets were within 0.38 eV, but 19 missed by over 1 eV, and the worst by 3.9 eV. Sorted afterwards, those with a face that is said to be made neutral by a partly filled plane, or with a warning of a field, did no better than predicting no change, and those with a gap of over 6 eV were about 1.2 eV off. The work and the dipole are unchecked. About a fifth of the library was added after this comparison: most of its magnets, ordered alloys and semimetals, every crystal of over 24 atoms, and those with Pr, Nd or a noble gas.", "properties": {"valence offset": {"bar": "missed, with a mean error in a change of 0.92 eV, against a bar of 0.35 and 1.76 for predicting no change", "least_change_taken_as_resolved": "0.95 eV"}, "conduction offset": {"bar": "missed, with a mean error in a change of 0.70 eV, against a bar of 0.35 and 1.42 for predicting no change", "least_change_taken_as_resolved": "0.95 eV"}}}, "known_limit": "Our DFT code often warns that a k-mesh, which is shifted off Γ, lacks the crystal's symmetry. For 107 bulk crystals with that warning, the HSE06 gaps were within 0.1 eV of VASP's. Its effect on the slabs is untested.", "warnings": ["Nothing tests how far the two crystals would react in time, or whether this interface could be grown. Other faces, endings or oxygen contents can give very different values."], "caution": "Some of these results are doubtful; see the notes after them.", "substrate": {"formula": "PbBr2", "space_group": "Pnma", "lattice_lengths_A": [8.011, 4.732, 9.574], "face": "(001)", "cells_in_the_ending": 1, "outer_planes_before_relaxing": "Br, PbBr at 0.7 Å, PbBr at 2.4 Å", "on_the_relaxed_bare_face": "each element's outermost atom lies at a depth of 0.0 Å for Br and 0.9 Å for Pb", "hse06_gap_eV": 3.39, "r2scan_rvv10_gap_without_spin_orbit_coupling_eV": 3.55, "spin_orbit_coupling_included": true, "bare_ionisation_energy_eV": 6.88, "bare_electron_affinity_eV": 3.48}, "film": {"formula": "AlAs", "space_group": "F-43m", "lattice_lengths_A": [5.667, 5.667, 5.667], "face": "(111)A", "cells_in_the_ending": 4, "outer_planes_before_relaxing": "Al₃, As₄ at 0.8 Å", "on_the_relaxed_bare_face": "each element's outermost atom lies at a depth of 0.0 Å for Al and 0.0 Å for As", "note": "The lattice lengths are the unstrained crystal's, and the bare levels the strained film's.", "hse06_gap_eV": 1.98, "r2scan_rvv10_gap_without_spin_orbit_coupling_eV": 1.76, "spin_orbit_coupling_included": true, "bare_ionisation_energy_eV": 5.08, "bare_electron_affinity_eV": 3.1}, "fit": "8 cells of AlAs(111)A on 3 of PbBr₂(001), with [10-1] along [100], in 113.7 Å² and 184 atoms; the film is strained by +2.3% and −0.1% in the plane and −0.4% along its normal", "values": {"valence_offset_eV": 2.19, "conduction_offset_eV": 0.77, "work_of_separation_J_per_m2": 0.55, "shortest_distance_across_A": 2.39, "interface_dipole_eV": 0.38, "alignment": "staggered (type II), with the lower conduction edge in PbBr₂ and the higher valence edge in AlAs"}, "standard_errors": {}, "definitions": {"valence_offset_eV": "The film's valence edge less the substrate's.", "conduction_offset_eV": "The film's conduction edge less the substrate's.", "work_of_separation_J_per_m2": "The energy to part the interface into two relaxed slabs, with the film still strained.", "shortest_distance_across_A": "The shortest distance between an atom of the substrate and one of the film.", "interface_dipole_eV": "How far joining raises the film's levels against the substrate's, from where a common vacuum level puts them."}, "search": ["the learned potential PET-MAD, with D3's dispersion, relaxed 32 placings of 2 pairs of endings, and has a work of separation of 0.55 J/m² for this one", "PbBr₂ ends, before relaxing and in one cell of its face, in Br, PbBr at 0.7 Å, PbBr at 2.4 Å", "AlAs(111)A is made neutral by a partly filled outer plane, and ends, before relaxing and in 4 cells of its face, in Al₃, As₄ at 0.8 Å"], "other_endings": ["in the same DFT with AlAs ending in As, Al₄ at 2.5 Å, which ranks 0.11 J/m² behind: valence offset +1.42 eV, conduction offset +0.01 eV, dipole +0.61 eV and work of separation 0.69 J/m², with a bare ionisation energy of 6.07 eV for AlAs and Al–Br nearest across (its joined cell's furthest atom, of Br, moved 2.56 Å; less sure, for states deep in a bare slab's gap, a rearranged joined cell, a rearranged bare slab, the start of a reaction or of mixing and a slab that may have changed form)"], "bonding": "shortest distance across 2.39 Å (Al–Br, the film's atom first); contacts within 1.17 times their covalent radii and 0.7 Å of both atoms' shortest: Al–Br 3.5 per nm² at 2.39–2.63 Å, As–Pb 2.6 per nm² at 2.82–2.86 Å", "structure": {"cell_A": [[0.0, 8.011, 0.0], [-14.195, 0.0, 0.0], [0.0, 0.0, 56.0]], "symbols": "Br Pb Br Br Pb Br Br Pb Br Br Pb Br Br Pb Br Br Pb Br Br Pb Br Br Pb Br Br Pb Br Br Pb Br Br Pb Br Br Pb Br Br Pb Br Br Pb Br Br Pb Br Br Pb Br Br Pb Br Br Pb Br Br Pb Br Br Pb Br Br Pb Br Br Pb Br Br Pb Br Br Pb Br Al As As As As Al Al Al Al As As As As Al Al Al Al As As As As Al Al Al Al As As As As Al Al Al Al As As As As Al Al Al Al As As As As Al Al Al Al As As As As Al Al Al Al As As As As Al Al Al Al As As As As Al Al Al Al As As As As Al Al Al Al As As As As Al Al Al Al As As As As Al Al Al Al As As As As Al Al Al Al As As As As Al Al Al", "substrate_atoms": 72, "positions_from_the_learned_potential_A": [[-5.91, 7.85, 7.35], [-8.28, 6.07, 8.29], [-8.28, 2.74, 7.99], [-5.91, 4.97, 9.77], [-5.92, 1.81, 9.6], [-8.28, 7.79, 10.55], [-8.28, 3.86, 12.24], [-5.91, 5.88, 12.92], [-5.91, 1.14, 13.04], [-8.28, 6.87, 14.54], [-8.28, 2.13, 14.67], [-5.91, 4.15, 15.35], [-5.91, 0.14, 17.03], [-8.28, 6.14, 17.71], [-8.28, 2.87, 17.83], [-5.91, 5.14, 19.33], [-5.91, 1.88, 19.45], [-8.28, 7.87, 20.11], [-8.25, 4.29, 22.17], [-5.83, 5.97, 22.39], [-6.14, 1.04, 22.74], [-8.31, 6.78, 24.91], [-8.3, 2.6, 26.38], [-5.4, 4.19, 25.02], [-1.18, 7.85, 7.35], [-3.54, 6.07, 8.29], [-3.55, 2.74, 7.99], [-1.18, 4.97, 9.77], [-1.19, 1.81, 9.6], [-3.55, 7.79, 10.55], [-3.55, 3.86, 12.24], [-1.18, 5.88, 12.92], [-1.18, 1.14, 13.04], [-3.55, 6.87, 14.54], [-3.55, 2.13, 14.67], [-1.18, 4.15, 15.35], [-1.18, 0.14, 17.03], [-3.55, 6.14, 17.71], [-3.55, 2.87, 17.83], [-1.18, 5.14, 19.33], [-1.18, 1.88, 19.45], [-3.63, 7.84, 20.16], [-3.61, 3.78, 21.77], [-1.21, 5.98, 22.46], [-1.21, 1.01, 22.41], [-3.34, 6.83, 24.27], [-3.67, 1.83, 23.97], [-1.13, 3.53, 24.96], [-10.64, 7.85, 7.35], [-13.01, 6.07, 8.29], [-13.01, 2.74, 7.99], [-10.64, 4.97, 9.77], [-10.65, 1.81, 9.6], [-13.01, 7.79, 10.55], [-13.01, 3.86, 12.24], [-10.65, 5.88, 12.92], [-10.65, 1.14, 13.04], [-13.01, 6.87, 14.54], [-13.01, 2.13, 14.67], [-10.65, 4.15, 15.35], [-10.65, 0.14, 17.03], [-13.01, 6.14, 17.71], [-13.01, 2.87, 17.83], [-10.65, 5.14, 19.33], [-10.65, 1.88, 19.45], [-12.93, 7.85, 20.16], [-12.96, 3.76, 21.72], [-10.68, 6.04, 22.35], [-10.36, 1.08, 22.71], [-13.17, 6.82, 24.12], [-12.88, 1.87, 23.92], [-11.17, 4.14, 25.0], [-8.4, 2.63, 48.65], [-13.13, 2.63, 47.88], [-9.52, 4.53, 47.47], [-13.28, 6.63, 47.47], [-9.52, 0.73, 47.48], [-1.3, 6.63, 46.18], [-12.02, 0.76, 46.83], [-1.13, 2.63, 46.83], [-12.02, 4.5, 46.84], [-11.92, 4.64, 44.3], [-1.28, 2.63, 44.3], [-11.91, 0.62, 44.3], [-1.28, 6.63, 43.88], [-0.08, 0.62, 43.42], [-10.72, 2.63, 43.42], [-0.08, 4.63, 43.42], [-10.72, 6.63, 43.42], [-10.73, 6.63, 40.96], [-0.09, 4.63, 40.96], [-10.73, 2.63, 40.96], [-0.09, 0.62, 40.96], [-13.09, 2.63, 40.16], [-9.54, 4.63, 40.16], [-13.09, 6.63, 40.16], [-9.54, 0.62, 40.16], [-9.55, 0.62, 37.7], [-13.1, 6.63, 37.7], [-9.55, 4.63, 37.7], [-13.1, 2.63, 37.7], [-11.9, 4.63, 36.9], [-1.26, 2.63, 36.9], [-11.9, 0.62, 36.9], [-1.26, 6.63, 36.9], [-1.27, 6.63, 34.44], [-11.92, 0.62, 34.44], [-1.27, 2.63, 34.44], [-11.92, 4.63, 34.44], [-10.72, 6.63, 33.64], [-0.08, 4.63, 33.64], [-10.72, 2.63, 33.64], [-0.08, 0.62, 33.64], [-0.05, 0.58, 31.16], [-10.73, 2.64, 31.2], [-0.11, 4.62, 31.18], [-10.73, 6.62, 31.19], [-9.52, 0.63, 30.44], [-13.08, 6.57, 30.28], [-9.47, 4.62, 30.45], [-13.1, 2.63, 30.42], [-13.08, 2.62, 27.93], [-9.4, 4.6, 28.02], [-13.27, 6.5, 27.81], [-9.55, 0.65, 27.98], [-11.94, 0.44, 27.79], [-8.35, 6.66, 27.28], [-11.74, 4.66, 27.37], [-1.3, 6.64, 48.65], [-6.03, 6.63, 47.88], [-2.42, 0.53, 47.47], [-6.18, 2.63, 47.47], [-2.42, 4.74, 47.48], [-8.4, 2.63, 46.18], [-4.93, 4.76, 46.83], [-8.22, 6.64, 46.83], [-4.92, 0.49, 46.84], [-4.82, 0.63, 44.3], [-8.38, 6.63, 44.3], [-4.82, 4.62, 44.3], [-8.38, 2.63, 43.88], [-7.17, 4.63, 43.42], [-3.62, 6.63, 43.42], [-7.17, 0.62, 43.42], [-3.62, 2.63, 43.42], [-3.64, 2.63, 40.96], [-7.18, 0.62, 40.96], [-3.64, 6.63, 40.96], [-7.18, 4.63, 40.96], [-5.99, 6.63, 40.16], [-2.44, 0.62, 40.16], [-5.99, 2.63, 40.16], [-2.44, 4.63, 40.16], [-2.45, 4.63, 37.7], [-6.0, 2.63, 37.7], [-2.45, 0.62, 37.7], [-6.0, 6.63, 37.7], [-4.81, 0.62, 36.9], [-8.36, 6.63, 36.9], [-4.81, 4.63, 36.9], [-8.36, 2.63, 36.9], [-8.37, 2.63, 34.44], [-4.82, 4.63, 34.44], [-8.37, 6.63, 34.44], [-4.82, 0.62, 34.44], [-3.62, 2.63, 33.64], [-7.17, 0.62, 33.64], [-3.62, 6.63, 33.64], [-7.17, 4.63, 33.64], [-7.14, 4.62, 31.22], [-3.6, 6.68, 31.19], [-7.18, 0.6, 31.22], [-3.6, 2.61, 31.2], [-2.48, 4.65, 30.33], [-5.96, 2.6, 30.48], [-2.38, 0.65, 30.26], [-5.94, 6.62, 30.44], [-5.95, 6.64, 27.96], [-2.22, 0.55, 27.75], [-6.01, 2.57, 28.05], [-2.41, 4.94, 27.94], [-4.72, 4.55, 27.4], [-1.38, 2.84, 27.42], [-4.59, 0.66, 27.8]], "relaxed_positions_A": [[-5.91, 7.85, 7.35], [-8.28, 6.07, 8.29], [-8.28, 2.74, 7.99], [-5.91, 4.97, 9.77], [-5.92, 1.81, 9.6], [-8.28, 7.79, 10.55], [-8.28, 3.86, 12.24], [-5.91, 5.88, 12.92], [-5.91, 1.14, 13.04], [-8.28, 6.87, 14.54], [-8.28, 2.13, 14.67], [-5.91, 4.15, 15.35], [-5.91, 0.14, 17.03], [-8.28, 6.14, 17.71], [-8.28, 2.87, 17.83], [-5.91, 5.14, 19.33], [-5.91, 1.88, 19.45], [-8.28, 7.87, 20.08], [-8.25, 4.26, 22.12], [-5.82, 5.95, 22.45], [-6.12, 1.03, 22.72], [-8.31, 6.78, 24.85], [-8.31, 2.62, 26.31], [-5.45, 4.18, 25.0], [-1.18, 7.85, 7.35], [-3.54, 6.07, 8.29], [-3.55, 2.74, 7.99], [-1.18, 4.97, 9.77], [-1.19, 1.81, 9.6], [-3.55, 7.79, 10.55], [-3.55, 3.86, 12.24], [-1.18, 5.88, 12.92], [-1.18, 1.14, 13.04], [-3.55, 6.87, 14.54], [-3.55, 2.13, 14.67], [-1.18, 4.15, 15.35], [-1.18, 0.14, 17.03], [-3.55, 6.14, 17.71], [-3.55, 2.87, 17.83], [-1.18, 5.14, 19.33], [-1.18, 1.88, 19.45], [-3.62, 7.84, 20.13], [-3.61, 3.76, 21.75], [-1.2, 5.92, 22.51], [-1.22, 0.98, 22.41], [-3.34, 6.81, 24.28], [-3.66, 1.84, 23.98], [-1.12, 3.55, 24.92], [-10.64, 7.85, 7.35], [-13.01, 6.07, 8.29], [-13.01, 2.74, 7.99], [-10.64, 4.97, 9.77], [-10.65, 1.81, 9.6], [-13.01, 7.79, 10.55], [-13.01, 3.86, 12.24], [-10.65, 5.88, 12.92], [-10.65, 1.14, 13.04], [-13.01, 6.87, 14.54], [-13.01, 2.13, 14.67], [-10.65, 4.15, 15.35], [-10.65, 0.14, 17.03], [-13.01, 6.14, 17.71], [-13.01, 2.87, 17.83], [-10.65, 5.14, 19.33], [-10.65, 1.88, 19.45], [-12.95, 7.85, 20.13], [-12.97, 3.74, 21.7], [-10.66, 6.01, 22.4], [-10.39, 1.05, 22.67], [-13.15, 6.8, 24.12], [-12.9, 1.88, 23.92], [-11.14, 4.11, 24.97], [-8.41, 2.63, 48.63], [-13.15, 2.62, 47.86], [-9.54, 4.53, 47.45], [-13.3, 6.63, 47.44], [-9.54, 0.72, 47.45], [-1.32, 6.63, 46.16], [-12.04, 0.75, 46.81], [-1.14, 2.63, 46.81], [-12.04, 4.49, 46.81], [-11.94, 4.63, 44.28], [-1.3, 2.62, 44.28], [-11.93, 0.61, 44.28], [-1.3, 6.63, 43.86], [-0.09, 0.62, 43.39], [-10.74, 2.62, 43.39], [-0.09, 4.62, 43.39], [-10.74, 6.63, 43.39], [-10.75, 6.63, 40.94], [-0.11, 4.62, 40.94], [-10.75, 2.62, 40.94], [-0.11, 0.62, 40.94], [-13.11, 2.62, 40.14], [-9.56, 4.62, 40.14], [-13.11, 6.63, 40.14], [-9.56, 0.62, 40.14], [-9.57, 0.62, 37.68], [-13.12, 6.63, 37.68], [-9.57, 4.62, 37.68], [-13.12, 2.62, 37.68], [-11.92, 4.62, 36.88], [-1.28, 2.62, 36.88], [-11.92, 0.62, 36.88], [-1.28, 6.63, 36.88], [-1.29, 6.63, 34.42], [-11.94, 0.62, 34.42], [-1.29, 2.62, 34.42], [-11.94, 4.62, 34.42], [-10.74, 6.63, 33.62], [-0.09, 4.62, 33.62], [-10.74, 2.62, 33.62], [-0.09, 0.62, 33.62], [-0.06, 0.58, 31.14], [-10.74, 2.63, 31.17], [-0.12, 4.62, 31.16], [-10.74, 6.62, 31.17], [-9.53, 0.62, 30.4], [-13.08, 6.57, 30.26], [-9.49, 4.62, 30.42], [-13.1, 2.62, 30.38], [-13.08, 2.62, 27.87], [-9.4, 4.6, 27.99], [-13.29, 6.5, 27.79], [-9.55, 0.66, 27.93], [-11.94, 0.44, 27.73], [-8.36, 6.65, 27.24], [-11.75, 4.67, 27.35], [-1.32, 6.63, 48.63], [-6.05, 6.63, 47.86], [-2.44, 0.52, 47.45], [-6.2, 2.62, 47.44], [-2.44, 4.73, 47.45], [-8.42, 2.62, 46.16], [-4.94, 4.76, 46.81], [-8.24, 6.63, 46.81], [-4.94, 0.49, 46.81], [-4.84, 0.63, 44.28], [-8.4, 6.63, 44.28], [-4.84, 4.62, 44.28], [-8.4, 2.62, 43.86], [-7.19, 4.62, 43.39], [-3.64, 6.63, 43.39], [-7.19, 0.62, 43.39], [-3.64, 2.62, 43.39], [-3.66, 2.62, 40.94], [-7.2, 0.62, 40.94], [-3.66, 6.63, 40.94], [-7.2, 4.62, 40.94], [-6.01, 6.63, 40.14], [-2.46, 0.62, 40.14], [-6.01, 2.62, 40.14], [-2.46, 4.62, 40.14], [-2.47, 4.62, 37.68], [-6.02, 2.62, 37.68], [-2.47, 0.62, 37.68], [-6.02, 6.63, 37.68], [-4.83, 0.62, 36.88], [-8.37, 6.63, 36.88], [-4.83, 4.62, 36.88], [-8.37, 2.62, 36.88], [-8.39, 2.62, 34.42], [-4.84, 4.62, 34.42], [-8.39, 6.63, 34.42], [-4.84, 0.62, 34.42], [-3.64, 2.62, 33.62], [-7.19, 0.62, 33.62], [-3.64, 6.63, 33.62], [-7.19, 4.62, 33.62], [-7.15, 4.62, 31.19], [-3.61, 6.68, 31.16], [-7.19, 0.6, 31.18], [-3.6, 2.62, 31.17], [-2.49, 4.65, 30.29], [-5.96, 2.59, 30.44], [-2.39, 0.65, 30.23], [-5.96, 6.62, 30.4], [-5.96, 6.63, 27.91], [-2.21, 0.52, 27.72], [-6.0, 2.58, 28.0], [-2.38, 4.98, 27.88], [-4.7, 4.55, 27.39], [-1.39, 2.83, 27.43], [-4.59, 0.65, 27.75]], "largest_force_eV_per_A": 0.052}, "notes_on_the_results": {"warnings": ["AlAs's bare levels, and so the dipole, are those of its partly filled plane, and may be far from a real surface's. So may the line-up, where the crystals hardly bond.", "The joined cell has rearranged, moving an atom of Pb in PbBr₂ by 2.1 Å, and another search could end elsewhere.", "The crystals have begun to react or mix, and the values include that. These atoms have lost at least half of their shortest bonds to their own crystal, and are bonded to the other: 1 Pb of PbBr₂ (from Br to As).", "The comparison with measurements ranked the pairs of endings by their works of separation less the learned potential's costs of cutting their faces, and wasn't repeated with this ranking.", "The comparison with measurements had no search of the whole zone, and took every spin–orbit shift from r²SCAN, so it doesn't test how the edges of PbBr₂ are found here."]}, "run_times": ["structure search with the learned potential PET-MAD and D3 (184 atoms): 526 s on 16 vCPUs (AMD EPYC).", "r²SCAN+rVV10 potentials and edges of a bulk crystal in our DFT code, 2 runs (2 to 12 atoms): 4 to 5 s each on 16 vCPUs (AMD EPYC).", "HSE06 band edges of a bulk crystal in our DFT code, 2 runs (2 to 12 atoms): 6 to 11 s each on 16 vCPUs (AMD EPYC).", "r²SCAN+rVV10 relaxation of a slab in our DFT code, 5 runs (72 to 184 atoms): 19 to 637 s each on 16 vCPUs (AMD EPYC, Intel Xeon).", "r²SCAN+rVV10 single point of a slab in our DFT code, 5 runs (72 to 184 atoms): 24 to 760 s each on 16 vCPUs (AMD EPYC, Intel Xeon).", "r²SCAN+rVV10 single points of two or three slabs that differ in their far faces, for the ranking, in our DFT code (56 to 64 atoms): 420 s on 16 vCPUs (Intel Xeon).", "HSE06 band edges of PbBr₂, at listed points and over the zone, in our DFT code (12 atoms): 16 s on 16 vCPUs (AMD EPYC).", "HSE06 band edges of PbBr₂ over the zone, without and with spin–orbit coupling, each started from r²SCAN, in our DFT code (12 atoms): 86 s on 16 vCPUs (Intel Xeon).", "HSE06 band edges of AlAs, at listed points and over the zone, in our DFT code (2 atoms): 8 s on 16 vCPUs (AMD EPYC)."]}